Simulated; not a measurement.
{"material": "I-42m Cu₂CdSnTe₄(001) on F-43m GaN(100)", "family": "junctions of semiconductors and insulators", "design": {"substrate": "GaN F-43m", "film": "Cu2CdSnTe4", "fit": 1}, "method": "One abrupt interface between two stoichiometric slabs in vacuum, at 0 K, with the film strained to the substrate. Indices are on the axes of each space group's standard setting. Each crystal was relaxed beforehand in r²SCAN+rVV10 in VASP. The learned potential PET-MAD ranked its faces and endings, and with D3 chose the arrangement, and but for magnetic metals and some other magnets set the film's thinning and inner displacements and each slab's far face, which DFT holds as they are. r²SCAN+rVV10 in our DFT code (PAW, 480 eV, dipole correction) relaxed up to 6 Å on each side of the interface, and the same atoms of each slab alone, for up to three pairs of endings. The values are those of the pair with the highest work of separation less the cost of its two cuts, which is the potential's less what the bare slabs gain in DFT. Band edges are those of the unstrained bulk crystals in HSE06, plus any spin–orbit shift from r²SCAN in VASP, lined up by the atoms' potentials in each slab's middle, and followed to the interface along any field there.", "check_against_measurements": {"summary": "The valence offsets were compared with published measurements on 103 pairs, whatever face was measured, and the conduction offsets on 40, many of them derived from measured gaps. They were 0.91 and 0.93 eV off (root mean square). Half of the valence offsets were within 0.38 eV, but 19 missed by over 1 eV, and the worst by 3.9 eV. Sorted afterwards, those with a face that is said to be made neutral by a partly filled plane, or with a warning of a field, did no better than predicting no change, and those with a gap of over 6 eV were about 1.2 eV off. The work and the dipole are unchecked. About a fifth of the library was added after this comparison: most of its magnets, ordered alloys and semimetals, every crystal of over 24 atoms, and those with Pr, Nd or a noble gas.", "properties": {"valence offset": {"bar": "missed, with a mean error in a change of 0.92 eV, against a bar of 0.35 and 1.76 for predicting no change", "least_change_taken_as_resolved": "0.95 eV"}, "conduction offset": {"bar": "missed, with a mean error in a change of 0.70 eV, against a bar of 0.35 and 1.42 for predicting no change", "least_change_taken_as_resolved": "0.95 eV"}}}, "warnings": ["Spin–orbit coupling may close or invert Cu₂CdSnTe₄'s gap, which these edges don't allow for, so they may be out by a few tenths of an eV.", "Nothing tests how far the two crystals would react in time, or whether this interface could be grown. Other faces, endings or oxygen contents can give very different values."], "caution": "Some of these results are doubtful; see the notes after them.", "substrate": {"formula": "GaN", "space_group": "F-43m", "lattice_lengths_A": [4.497, 4.497, 4.497], "face": "(100)", "cells_in_the_ending": 2, "outer_planes_before_relaxing": "N, Ga₂ at 1.1 Å, N₂ at 2.2 Å", "on_the_relaxed_bare_face": "each element's outermost atom lies at a depth of 0.0 Å for N and 1.2 Å for Ga", "hse06_gap_eV": 3.0, "r2scan_rvv10_gap_without_spin_orbit_coupling_eV": 2.14, "spin_orbit_coupling_included": true, "bare_ionisation_energy_eV": 9.23, "bare_electron_affinity_eV": 6.22}, "film": {"formula": "Cu2CdSnTe4", "space_group": "I-42m", "lattice_lengths_A": [6.214, 6.214, 12.35], "face": "(001)", "cells_in_the_ending": 1, "outer_planes_before_relaxing": "Cu, Te₂ at 1.3 Å (the cut goes through a plane of Cu₂, and leaves it partly filled, with Cu)", "on_the_relaxed_bare_face": "each element's outermost atom lies at a depth of 0.0 Å for Te, 0.0 Å for Cu, 1.7 Å for Cd and 1.7 Å for Sn", "note": "The lattice lengths are the unstrained crystal's, and the bare levels the strained film's.", "hse06_gap_eV": 0.51, "r2scan_rvv10_gap_without_spin_orbit_coupling_eV": 0.17, "spin_orbit_coupling_included": true, "bare_ionisation_energy_eV": 4.9, "bare_electron_affinity_eV": 4.39}, "fit": "1 cell of Cu₂CdSnTe₄(001) on 4 of GaN(100), with [010] along [01-1], in 40.4 Å² and 104 atoms; the film is strained by +2.3% and +2.3% in the plane and −3.2% along its normal", "values": {"valence_offset_eV": 2.37, "conduction_offset_eV": -0.12, "work_of_separation_J_per_m2": 2.08, "shortest_distance_across_A": 1.85, "interface_dipole_eV": -1.96, "alignment": "between types I and II, as the two conduction edges are nearly level"}, "standard_errors": {}, "definitions": {"valence_offset_eV": "The film's valence edge less the substrate's.", "conduction_offset_eV": "The film's conduction edge less the substrate's.", "work_of_separation_J_per_m2": "The energy to part the interface into two relaxed slabs, with the film still strained.", "shortest_distance_across_A": "The shortest distance between an atom of the substrate and one of the film.", "interface_dipole_eV": "How far joining raises the film's levels against the substrate's, from where a common vacuum level puts them."}, "search": ["the learned potential PET-MAD, with D3's dispersion, relaxed 32 placings of 2 pairs of endings, and has a work of separation of 1.95 J/m² for this one", "GaN(100) is made neutral by a partly filled outer plane, and ends, before relaxing and in 2 cells of its face, in N, Ga₂ at 1.1 Å, N₂ at 2.2 Å", "Cu₂CdSnTe₄ ends, before relaxing and in one cell of its face, in Cu, Te₂ at 1.3 Å (the cut goes through a plane of Cu₂, and leaves it partly filled, with Cu)"], "other_endings": ["in the same DFT with GaN ending in Ga, N₂ at 1.1 Å, Ga₂ at 2.2 Å, which ranks 0.31 J/m² behind: valence offset +0.62 eV, conduction offset −1.88 eV, dipole +0.08 eV and work of separation 1.41 J/m², with a bare ionisation energy of 5.44 eV for GaN and Cu–N nearest across (its joined cell's furthest atom, of Cu, moved 1.85 Å; less sure, for a rearranged joined cell, a rearranged bare slab and the start of a reaction or of mixing)"], "bonding": "shortest distance across 1.85 Å (Cu–N, the film's atom first); contacts within 1.17 times their covalent radii and 0.7 Å of both atoms' shortest: Cu–N 2.5 per nm² at 1.85 Å, Sn–N 2.5 per nm² at 2.08 Å, Te–Ga 4.9 per nm² at 2.71–2.72 Å", "structure": {"cell_A": [[0.0, 6.359, 0.0], [-6.359, 0.0, 0.0], [0.0, 0.0, 56.0]], "symbols": "N Ga Ga N N Ga Ga N N Ga Ga N N Ga Ga N N Ga Ga N N Ga Ga N N Ga Ga N N Ga Ga N N Ga Ga N N Ga Ga N N Ga Ga N N Ga Ga N N Ga Ga N N Ga Ga N N Ga Ga N N Ga Ga N N Ga Ga N N Ga Ga N Cu Te Te Cd Sn Te Te Cu Cu Te Te Cd Sn Te Te Cu Cu Te Te Cd Sn Te Te Cu Cu Te Te Cd Sn Te Te Cu", "substrate_atoms": 72, "positions_from_the_learned_potential_A": [[-0.06, 1.59, 6.83], [-3.17, 3.44, 8.04], [-6.35, 2.92, 8.04], [-4.77, 3.18, 9.15], [-1.59, 3.18, 9.15], [-4.75, 1.59, 10.28], [-4.79, 4.77, 10.28], [-0.0, 1.59, 11.39], [-6.36, 4.77, 11.4], [-3.18, 3.18, 12.52], [-0.0, 3.18, 12.52], [-4.77, 3.18, 13.65], [-1.59, 3.18, 13.65], [-1.59, 4.77, 14.77], [-1.59, 1.59, 14.77], [-0.0, 1.59, 15.89], [-0.0, 4.77, 15.89], [-3.18, 3.18, 17.02], [0.0, 3.18, 17.02], [-4.77, 3.18, 18.14], [-1.59, 3.18, 18.14], [-4.77, 1.59, 19.27], [-4.77, 4.77, 19.27], [0.0, 1.59, 20.39], [0.0, 4.77, 20.39], [-3.18, 3.18, 21.49], [-6.36, 3.18, 21.49], [-4.77, 3.17, 22.63], [-1.59, 3.17, 22.62], [-1.6, 4.76, 23.71], [-1.59, 1.6, 23.73], [-0.01, 1.62, 24.89], [-0.01, 4.77, 24.83], [-6.28, 0.0, 25.93], [-0.06, 3.23, 25.98], [-1.58, 3.28, 27.11], [-3.24, 4.77, 6.83], [-6.35, 0.26, 8.04], [-3.17, 6.1, 8.04], [-1.59, 6.36, 9.15], [-4.77, 0.0, 9.15], [-1.57, 4.77, 10.28], [-1.61, 1.59, 10.28], [-3.18, 4.77, 11.39], [-3.18, 1.59, 11.4], [-0.0, 6.36, 12.52], [-3.18, 6.36, 12.52], [-1.59, 6.36, 13.65], [-4.77, 6.36, 13.65], [-4.77, 1.59, 14.77], [-4.77, 4.77, 14.77], [-3.18, 4.77, 15.89], [-3.18, 1.59, 15.89], [0.0, 0.0, 17.02], [-3.18, 0.0, 17.02], [-1.59, 0.0, 18.14], [-4.77, 0.0, 18.14], [-1.59, 4.77, 19.27], [-1.59, 1.59, 19.27], [-3.18, 4.77, 20.39], [-3.18, 1.59, 20.39], [-6.36, 0.0, 21.5], [-3.18, 0.0, 21.5], [-1.59, 0.01, 22.64], [-4.77, 0.01, 22.64], [-4.76, 1.6, 23.75], [-4.76, 4.76, 23.72], [-3.17, 4.74, 24.86], [-3.17, 1.6, 24.9], [-3.12, 3.19, 26.02], [-3.25, 6.34, 25.98], [-4.78, 6.32, 27.01], [-3.52, 1.62, 49.16], [-5.17, 6.21, 49.17], [-1.83, 3.37, 49.17], [-0.3, 1.63, 47.49], [-3.48, 4.81, 47.44], [-5.06, 3.24, 45.74], [-1.92, 0.03, 45.74], [-0.31, 4.81, 44.47], [-3.49, 1.63, 44.47], [-1.88, 3.2, 43.19], [-5.1, 0.06, 43.19], [-3.49, 4.81, 41.48], [-0.31, 1.63, 41.48], [-1.88, 0.06, 39.77], [-5.1, 3.2, 39.77], [-3.49, 1.63, 38.49], [-0.31, 4.81, 38.49], [-5.06, 0.02, 37.21], [-1.92, 3.24, 37.21], [-0.31, 1.63, 35.5], [-3.49, 4.81, 35.5], [-5.06, 3.24, 33.79], [-1.92, 0.02, 33.79], [-0.31, 4.81, 32.51], [-3.49, 1.63, 32.51], [-1.87, 3.2, 31.26], [-5.42, 0.38, 31.26], [-4.02, 4.68, 30.26], [-1.21, 2.08, 28.77], [-1.57, 5.78, 28.04], [-4.72, 2.34, 28.36], [-4.82, 4.66, 27.73]], "relaxed_positions_A": [[-0.06, 1.59, 6.83], [-3.17, 3.44, 8.04], [-6.35, 2.92, 8.04], [-4.77, 3.18, 9.15], [-1.59, 3.18, 9.15], [-4.75, 1.59, 10.28], [-4.79, 4.77, 10.28], [-0.0, 1.59, 11.39], [-6.36, 4.77, 11.4], [-3.18, 3.18, 12.52], [0.0, 3.18, 12.52], [-4.77, 3.18, 13.65], [-1.59, 3.18, 13.65], [-1.59, 4.77, 14.77], [-1.59, 1.59, 14.77], [0.0, 1.59, 15.89], [0.0, 4.77, 15.89], [-3.18, 3.18, 17.02], [0.0, 3.18, 17.02], [-4.77, 3.18, 18.14], [-1.59, 3.18, 18.14], [-4.77, 1.59, 19.27], [-4.77, 4.77, 19.27], [0.0, 1.59, 20.39], [0.0, 4.77, 20.39], [-3.18, 3.18, 21.51], [-6.36, 3.18, 21.51], [-4.77, 3.17, 22.63], [-1.59, 3.17, 22.61], [-1.6, 4.76, 23.71], [-1.6, 1.6, 23.77], [-0.0, 1.61, 24.9], [-0.02, 4.77, 24.81], [-6.28, -0.01, 25.98], [-0.04, 3.23, 25.99], [-1.58, 3.25, 27.09], [-3.24, 4.77, 6.83], [-6.35, 0.26, 8.04], [-3.17, 6.1, 8.04], [-1.59, 6.36, 9.15], [-4.77, 0.0, 9.15], [-1.57, 4.77, 10.28], [-1.61, 1.59, 10.28], [-3.18, 4.77, 11.39], [-3.18, 1.59, 11.4], [0.0, 6.36, 12.52], [-3.18, 6.36, 12.52], [-1.59, 6.36, 13.65], [-4.77, 6.36, 13.65], [-4.77, 1.59, 14.77], [-4.77, 4.77, 14.77], [-3.18, 4.77, 15.89], [-3.18, 1.59, 15.89], [0.0, 0.0, 17.02], [-3.18, 0.0, 17.02], [-1.59, 0.0, 18.14], [-4.77, 0.0, 18.14], [-1.59, 4.77, 19.27], [-1.59, 1.59, 19.27], [-3.18, 4.77, 20.39], [-3.18, 1.59, 20.39], [-6.36, 0.0, 21.51], [-3.18, 0.01, 21.51], [-1.59, 0.02, 22.63], [-4.77, 0.01, 22.64], [-4.76, 1.59, 23.77], [-4.76, 4.77, 23.75], [-3.16, 4.76, 24.84], [-3.18, 1.6, 24.91], [-3.15, 3.21, 26.04], [-3.26, 6.35, 26.01], [-4.79, 6.2, 27.03], [-3.43, 1.65, 49.28], [-5.09, 6.23, 49.29], [-1.75, 3.39, 49.29], [-0.21, 1.66, 47.61], [-3.4, 4.84, 47.56], [-4.97, 3.26, 45.85], [-1.83, 0.06, 45.85], [-0.22, 4.83, 44.58], [-3.4, 1.65, 44.58], [-1.79, 3.22, 43.3], [-5.01, 0.08, 43.3], [-3.4, 4.83, 41.59], [-0.22, 1.65, 41.59], [-1.8, 0.08, 39.88], [-5.01, 3.23, 39.88], [-3.4, 1.65, 38.6], [-0.22, 4.83, 38.6], [-4.97, 0.04, 37.32], [-1.83, 3.26, 37.32], [-0.22, 1.65, 35.61], [-3.4, 4.83, 35.61], [-4.97, 3.26, 33.9], [-1.83, 0.05, 33.9], [-0.22, 4.83, 32.62], [-3.4, 1.65, 32.62], [-1.85, 3.28, 31.35], [-5.3, 0.39, 31.37], [-4.09, 4.62, 30.26], [-1.28, 2.16, 28.83], [-1.58, 5.85, 28.08], [-4.74, 2.24, 28.64], [-4.79, 4.43, 27.59]], "largest_force_eV_per_A": 0.045}, "notes_on_the_results": {"known_limit": "Our DFT code often warns that a k-mesh, which is shifted off Γ, lacks the crystal's symmetry. For 107 bulk crystals with that warning, the HSE06 gaps were within 0.1 eV of VASP's. Its effect on the slabs is untested. ", "warnings": ["Alone, the slab of GaN has states deep in its gap, as a face that isn't fully reconstructed does. Its bare levels, the dipole and the work may therefore be far from a real surface's, and so may the line-up where the crystals hardly bond.", "Cu₂CdSnTe₄'s bare levels, and so the dipole, are those of its partly filled plane, and may be far from a real surface's. So may the line-up, where the crystals hardly bond.", "The joined cell has rearranged, moving an atom of Cu in Cu₂CdSnTe₄ by 2.1 Å, and another search could end elsewhere.", "The crystals have begun to react or mix, and the values include that. These atoms have lost at least half of their shortest bonds to their own crystal, and are bonded to the other: 1 Te of Cu₂CdSnTe₄ (from Cd to Ga) and 1 Cu of Cu₂CdSnTe₄ (from Te to N).", "Alone, the slab of Cu₂CdSnTe₄ has rearranged, moving an atom of Cu by 1.3 Å. Its bare levels are that slab's, and the work is measured against it."]}, "run_times": ["structure search with the learned potential PET-MAD and D3 (104 atoms): 282 s on 16 vCPUs (AMD EPYC).", "r²SCAN+rVV10 potentials and edges of a bulk crystal in our DFT code, 2 runs (2 to 8 atoms): 6 to 8 s each on 16 vCPUs (AMD EPYC).", "HSE06 band edges of a bulk crystal in our DFT code, 2 runs (2 to 8 atoms): 4 to 22 s each on 16 vCPUs (AMD EPYC, Intel Xeon).", "r²SCAN+rVV10 relaxation of a slab in our DFT code, 5 runs (32 to 104 atoms): 69 to 961 s each on 16 vCPUs (AMD EPYC, Intel Xeon).", "r²SCAN+rVV10 single point of a slab in our DFT code, 5 runs (32 to 104 atoms): 33 to 369 s each on 16 vCPUs (AMD EPYC, Intel Xeon)."]}